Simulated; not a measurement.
{"formula": "Ba2Ca2Sb2F", "space_group": "I4/mmm", "property": "magnetic ground state among collinear orders", "method": {"name": "r²SCAN+rVV10", "program": "dft", "known_error": "On metals with no moment on V to Ni or in an f shell in our tests, it told rightly whether a magnet has a net moment or is an antiferromagnet in 4 of 7, gave moments to 7 of 18 that have no magnetic order, and made weak magnets' moments several times too large. Its competing phases and elements may have used any of our builds. Put on one zero, their energies agreed within 0.13 meV per atom in nine of ten, but about one magnetic run in fifty ended in another state."}, "notes": ["The moments are spins alone, and a site's is that within a sphere whose radius is about 0.4 of its atom's shortest bond.", "The values with spin–orbit coupling rest on a further run, with no atom moved and the spins started along c. All the others leave it out.", "The polarisation is averaged over about 0.1 eV.", "r²SCAN+rVV10 can give a metal moments that are too large, or that the real one lacks, and can choose the wrong order."], "caution": "Some of these results are doubtful; see the notes after them.", "structure": {"cell": {"a": 4.865, "c": 18.109}, "sites": [["Ba", "4e", 0, 0, 0.1794], ["Ca", "4c", 0, 0.5, 0], ["Sb", "4e", 0, 0, 0.3803], ["F", "2a", 0, 0, 0]], "relaxed_in": "r²SCAN+rVV10", "starting_structure": "a guess, made by putting other elements into another crystal's structure, and relaxing or resizing it with learned potentials"}, "values": {"magnetic_order": "ferromagnetic", "kind_of_order_is_decided_in_this_method": false, "net_moment_μB_per_formula_unit": 0.97, "magnetisation_T": 0.053, "site_moments_μB": {"Ba": 0.12}, "spin_polarisation_at_fermi_level_percent": 91, "with_spin_orbit": {"net_spin_moment_μB_per_formula_unit": 0.97}, "without_it_on_the_same_k_points": {"net_spin_moment_μB_per_formula_unit": 0.97}, "list_of_orders": [{"order": "parallel spins", "energy_meV_per_magnetic_atom": 0}, {"order": "no moments", "energy_meV_per_magnetic_atom": 52}]}, "ground_state": {"method": "r²SCAN+rVV10", "program": "dft", "energy_above_hull_meV_per_atom": 21}, "notes_on_the_results": {"notes": ["A rougher run with slight opposed spins ended close enough in energy to parallel spins that those may not be the lowest, so the kind of order isn't decided.", "By their coarse meshes of k-points, the list's energies can be several meV off.", "This is the lowest state found from seven collinear starts. The list's distances and energies, per Ba, are from rougher runs with fewer k-points, on the structure relaxed from parallel spins. With the two compared states relaxed and with the full k-points, the best other state lies 50 meV per Ba higher. Most of the moment lies outside the spheres of the atoms that count as magnetic, so these energies aren't couplings between those atoms' spins. One rougher run, whose opposed spins are slight within the atomic spheres, ended 5.4 meV per Ba above parallel spins, and isn't counted among the other states. So parallel spins may lead by less or not at all.", "It isn't a half-metal: the minority spin has a gap of 1.26 eV, but the Fermi level lies 0.28 eV above it."]}}